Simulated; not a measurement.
{"formula": "LuRu3O9", "space_group": "P2_1/m", "property": "phonon spectrum", "method": {"name": "harmonic phonons by finite displacements in r²SCAN", "program": "Our DFT code for the forces and phonopy 4.13 for the interpolation, with our own scripts for the force constants and sums", "known_error": "In our tests of r²SCAN, 11 of 136 crystals with a measured structure had an imaginary mode, and in 7 crystals whose lowest mode was at 20i to 73i cm⁻¹, VASP's lay within 9 cm⁻¹ of it."}, "notes": ["The force constants are from frozen waves at 8 distinct wavevectors, on a superlattice that is at least 10 Å across.", "The LO–TO splitting is from Born charges and ε∞ found by perturbation theory in our DFT code with PBEsol+U, on the crystal as relaxed in PBEsol+U, with a U of 3.5 eV on Ru, so the longitudinal modes and the highest frequency are less sure than the rest.", "The zone's boundary is listed only where a wave doubles the cell.", "The dispersion's lines are in the reciprocal axes of the conventional cell, and run from Γ up to the wave that doubles the primitive cell. A point with * is interpolated, which is least sure for the lowest branches, and can make a real mode imaginary. At ζ = 0 the longitudinal modes have their shift for that direction.", "A negative frequency is an imaginary one.", "Wavevectors q are in the reciprocal axes of the conventional cell.", "The remaining notes are on the crystal's structure and ground state.", "r²SCAN can choose the wrong magnetic order, or give one to a crystal that really has none."], "caution": "Some of these results are doubtful; see the notes after them.", "structure": {"cell": {"a": 5.101, "b": 7.23, "c": 7.981, "beta": 94.18}, "sites": [["Lu", "2e", 0.0343, 0.25, 0.4319], ["Ru", "2a", 0, 0, 0], ["Ru", "4f", 0.4633, 0.0045, 0.6939], ["O", "2e", 0.11, 0.25, 0.9848], ["O", "2e", 0.3237, 0.25, 0.6601], ["O", "2e", 0.4065, 0.25, 0.305], ["O", "4f", 0.1467, 0.5676, 0.7864], ["O", "4f", 0.2552, 0.5437, 0.4694], ["O", "4f", 0.3222, 0.5603, 0.1203]], "relaxed_in": "r²SCAN", "starting_structure": "a guess, made by putting other elements into another crystal's structure, and relaxing or resizing it with learned potentials"}, "values": {"has_imaginary_modes": true, "most_imaginary_frequency_cm-1": -106, "most_imaginary_at": "q = (0, 0, 1/2)", "highest_frequency_cm-1": 798, "optical_frequencies_at_gamma_cm-1": [-105, 100, 101, 125, 127, 128, 132, 133, 147, 148, 166, 184, 191, 210, 219, 227, 230, 243, 243, 248, 261, 265, 266, 275, 280, 282, 285, 297, 301, 301, 317, 322, 334, 346, 349, 353, 354, 359, 364, 366, 378, 396, 397, 399, 411, 420, 426, 429, 442, 447, 468, 468, 472, 477, 484, 495, 502, 504, 510, 541, 575, 587, 589, 605, 607, 636, 641, 670, 685, 689, 727, 731, 748, 791, 798], "frequencies_at_zone_boundary_cm-1": {"q = (0, 0, 1/2)": [-106, 54, 84, 84, 88, 100, 104, 125, 127, 133, 139, 152, 156, 164, 170, 186, 196, 205, 214, 224, 237, 253, 264, 265, 274, 274, 276, 277, 278, 286, 291, 300, 302, 318, 326, 340, 345, 347, 355, 356, 358, 363, 376, 379, 392, 409, 410, 410, 428, 430, 447, 451, 454, 456, 467, 473, 485, 492, 497, 500, 509, 543, 545, 575, 588, 608, 609, 610, 631, 635, 675, 685, 687, 731, 743, 754, 794, 796], "q = (1/2, 0, 1/2)": [-93, 91, 94, 101, 106, 109, 116, 121, 136, 137, 139, 140, 144, 173, 189, 199, 204, 213, 222, 223, 225, 240, 243, 260, 264, 267, 281, 283, 286, 289, 292, 296, 307, 319, 321, 326, 327, 341, 342, 349, 361, 369, 381, 388, 390, 391, 407, 411, 412, 431, 444, 454, 460, 473, 473, 479, 482, 493, 497, 510, 516, 516, 529, 577, 577, 588, 611, 612, 644, 648, 674, 691, 709, 732, 738, 750, 788, 795], "q = (1/2, 0, 0)": [-92, 91, 103, 104, 106, 118, 119, 123, 131, 134, 146, 146, 164, 164, 174, 184, 188, 210, 226, 232, 236, 246, 247, 254, 272, 272, 273, 277, 280, 283, 288, 294, 302, 323, 325, 326, 336, 346, 351, 355, 359, 365, 373, 388, 402, 407, 416, 418, 420, 430, 442, 451, 463, 471, 471, 480, 489, 489, 501, 508, 511, 519, 530, 578, 579, 590, 597, 610, 628, 649, 673, 687, 703, 736, 740, 753, 791, 795], "q = (0, 1/2, 0)": [66, 66, 74, 74, 112, 112, 123, 123, 142, 142, 180, 180, 189, 189, 198, 198, 217, 217, 229, 229, 239, 239, 250, 250, 261, 261, 291, 291, 294, 294, 315, 315, 318, 318, 321, 321, 349, 349, 352, 352, 372, 372, 378, 378, 382, 382, 410, 410, 425, 425, 433, 433, 467, 467, 478, 478, 490, 490, 493, 493, 532, 532, 585, 585, 606, 606, 625, 625, 666, 666, 677, 677, 714, 714, 738, 738, 794, 794], "q = (0, 1/2, 1/2)": [91, 91, 101, 101, 108, 108, 119, 119, 153, 153, 170, 170, 182, 182, 184, 184, 208, 208, 225, 225, 239, 239, 254, 254, 274, 274, 286, 286, 296, 296, 310, 310, 315, 315, 321, 321, 348, 348, 363, 363, 366, 366, 383, 383, 390, 390, 408, 408, 431, 431, 442, 442, 466, 466, 476, 476, 489, 489, 495, 495, 534, 534, 585, 585, 608, 608, 621, 621, 662, 662, 675, 675, 708, 708, 748, 748, 793, 793], "q = (1/2, 1/2, 1/2)": [97, 97, 104, 104, 114, 114, 123, 123, 156, 156, 180, 180, 186, 186, 191, 191, 221, 221, 222, 222, 237, 237, 250, 250, 276, 276, 281, 281, 289, 289, 299, 299, 315, 315, 332, 332, 338, 338, 352, 352, 365, 365, 383, 383, 389, 389, 422, 422, 431, 431, 444, 444, 453, 453, 479, 479, 489, 489, 501, 501, 530, 530, 584, 584, 605, 605, 633, 633, 649, 649, 680, 680, 720, 720, 738, 738, 792, 792], "q = (1/2, 1/2, 0)": [100, 100, 103, 103, 115, 115, 144, 144, 148, 148, 165, 165, 188, 188, 196, 196, 219, 219, 220, 220, 237, 237, 248, 248, 274, 274, 276, 276, 289, 289, 299, 299, 326, 326, 333, 333, 338, 338, 365, 365, 371, 371, 372, 372, 394, 394, 422, 422, 436, 436, 440, 440, 465, 465, 477, 477, 490, 490, 498, 498, 531, 531, 580, 580, 605, 605, 635, 635, 638, 638, 676, 676, 718, 718, 743, 743, 792, 792]}, "dispersion_cm-1": {"(ζ, 0, 0)": {"ζ = 0": [-105, 0, 0, 0, 100, 101, 125, 127, 128, 132, 133, 147, 149, 166, 184, 210, 213, 219, 227, 233, 243, 243, 248, 261, 265, 269, 276, 280, 282, 285, 297, 301, 317, 322, 325, 334, 346, 353, 354, 358, 363, 364, 366, 385, 396, 399, 408, 411, 420, 426, 434, 442, 447, 468, 472, 477, 479, 484, 497, 502, 504, 512, 541, 576, 587, 589, 605, 607, 636, 670, 673, 685, 689, 731, 748, 760, 791, 798], "ζ = 1/4*": [-98, 53, 70, 96, 105, 113, 113, 120, 128, 129, 134, 137, 157, 173, 180, 207, 207, 217, 223, 234, 236, 240, 244, 256, 267, 270, 279, 280, 284, 285, 295, 298, 302, 325, 332, 333, 341, 347, 353, 357, 362, 367, 370, 386, 390, 404, 410, 416, 422, 425, 438, 450, 461, 463, 471, 474, 483, 489, 498, 499, 514, 517, 537, 578, 583, 590, 601, 606, 642, 642, 676, 693, 697, 733, 748, 751, 791, 797], "ζ = 1/2": [-92, 91, 103, 104, 106, 118, 119, 123, 131, 134, 146, 146, 164, 164, 174, 184, 188, 210, 226, 232, 236, 246, 247, 254, 272, 272, 273, 277, 280, 283, 288, 294, 302, 323, 325, 326, 336, 346, 351, 355, 359, 365, 373, 388, 402, 407, 416, 418, 420, 430, 442, 451, 463, 471, 471, 480, 489, 489, 501, 508, 511, 519, 530, 578, 579, 590, 597, 610, 628, 649, 673, 687, 703, 736, 740, 753, 791, 795]}, "(0, ζ, 0)": {"ζ = 0": [0, 0, 0, 89, 101, 106, 126, 127, 128, 133, 145, 147, 148, 184, 191, 210, 219, 227, 230, 243, 243, 247, 255, 265, 266, 275, 276, 280, 282, 293, 297, 301, 301, 317, 322, 344, 346, 349, 353, 359, 364, 364, 366, 378, 396, 397, 411, 416, 420, 426, 429, 447, 460, 468, 472, 477, 482, 495, 502, 502, 504, 510, 541, 575, 587, 604, 607, 636, 641, 663, 670, 685, 691, 727, 731, 751, 791, 798], "ζ = 1/4*": [35, 37, 79, 88, 104, 109, 120, 130, 136, 142, 147, 161, 170, 186, 192, 205, 211, 224, 227, 236, 240, 250, 254, 261, 263, 272, 281, 283, 295, 305, 305, 307, 308, 315, 316, 335, 347, 348, 353, 357, 360, 370, 375, 379, 387, 394, 410, 412, 424, 425, 431, 438, 465, 468, 472, 477, 489, 490, 500, 502, 512, 541, 547, 573, 600, 602, 607, 636, 649, 669, 674, 685, 696, 724, 734, 748, 792, 798], "ζ = 1/2": [66, 66, 74, 74, 112, 112, 123, 123, 142, 142, 180, 180, 189, 189, 198, 198, 217, 217, 229, 229, 239, 239, 250, 250, 261, 261, 291, 291, 294, 294, 315, 315, 318, 318, 321, 321, 349, 349, 352, 352, 372, 372, 378, 378, 382, 382, 410, 410, 425, 425, 433, 433, 467, 467, 478, 478, 490, 490, 493, 493, 532, 532, 585, 585, 606, 606, 625, 625, 666, 666, 677, 677, 714, 714, 738, 738, 794, 794]}, "(0, 0, ζ)": {"ζ = 0": [-105, 0, 0, 0, 100, 101, 125, 127, 128, 132, 133, 147, 149, 166, 184, 192, 210, 220, 227, 233, 243, 243, 248, 261, 265, 270, 280, 282, 284, 285, 297, 301, 302, 317, 327, 334, 346, 349, 353, 354, 364, 365, 366, 384, 396, 398, 399, 411, 424, 426, 442, 447, 458, 468, 469, 472, 477, 484, 498, 502, 504, 541, 550, 587, 589, 603, 605, 607, 636, 641, 670, 685, 689, 731, 748, 754, 791, 798], "ζ = 1/4*": [-105, 31, 46, 65, 101, 104, 116, 120, 126, 134, 139, 139, 150, 169, 182, 197, 204, 204, 221, 229, 240, 247, 257, 266, 266, 272, 279, 280, 281, 285, 297, 300, 301, 318, 327, 337, 345, 348, 354, 356, 358, 364, 373, 379, 393, 405, 406, 411, 425, 427, 446, 447, 456, 462, 467, 474, 480, 489, 495, 501, 507, 542, 548, 581, 589, 606, 608, 608, 635, 636, 673, 684, 689, 731, 748, 751, 793, 797], "ζ = 1/2": [-106, 54, 84, 84, 88, 100, 104, 125, 127, 133, 139, 152, 156, 164, 170, 186, 196, 205, 214, 224, 237, 253, 264, 265, 274, 274, 276, 277, 278, 286, 291, 300, 302, 318, 326, 340, 345, 347, 355, 356, 358, 363, 376, 379, 392, 409, 410, 410, 428, 430, 447, 451, 454, 456, 467, 473, 485, 492, 497, 500, 509, 543, 545, 575, 588, 608, 609, 610, 631, 635, 675, 685, 687, 731, 743, 754, 794, 796]}}, "density_of_states": {"bin_width_cm-1": 40, "percent_of_modes": [0, 1, 7, 6, 6, 7, 8, 9, 8, 7, 6, 7, 6, 2, 3, 4, 3, 3, 4, 3], "percent_imaginary": 0.3}, "mean_frequency_cm-1": null, "zero_point_energy_meV_per_atom": null, "vibrational_entropy_J_per_K_mol_atoms": null, "isochoric_heat_capacity_J_per_K_mol_atoms": null}, "ground_state": {"method": "r²SCAN", "program": "our DFT code", "energy_above_hull_meV_per_atom": 0, "magnetic_order": "antiferromagnetic"}, "notes_on_the_results": {"notes": ["There are imaginary modes at 4 of the 8 wavevectors that were calculated. The lowest calculated mode is 106i cm⁻¹ at q = (0, 0, 1/2). It has 78% of its kinetic energy on Ru and 22% on O, and moves the atoms mostly along b. Ru moves furthest. So the crystal would distort at 0 K, unless zero-point motion prevents it. Heat can make such a structure stable, which harmonic phonons can't show.", "The optical frequencies at Γ are without the shift of the longitudinal modes, which takes none above the highest.", "The sums over the modes don't count as values, since they need every mode to be real. With every imaginary mode, which is 0.3% of all, taken as a real one of the same size, the sums over the zone give a mean frequency of 377 cm⁻¹, a zero-point energy of 70.2 meV per atom, and at 298 K an entropy of 17.5 and a heat capacity of 18.7 J/(K·mol of atoms). The lowest gap in the spectrum runs from 768 to 788 cm⁻¹.", "The forces are those of its calculated antiferromagnetic order at 0 K.", "The remaining notes are on the crystal's structure and ground state.", "Without a U, the gap in r²SCAN of a compound with moments on an open d shell can be several times too narrow.", "The ground state leaves out spin–orbit coupling, which is strong on Ru, and can change or remove the moments, and with them the order and any gap."]}, "run_times": {"this_property": ["Our DFT code, r²SCAN single point, 196 runs (spin-polarised): from 93 s (52 atoms, 96 k-points) to 6.9 min (104 atoms, 48 k-points) on 16 vCPUs (AMD EPYC), summing to 14 h.", "Our DFT code, PBEsol+U single point, 3 runs (52 atoms, spin-polarised): from 16 s (20 k-points) to 55 s (96 k-points) on 16 vCPUs (AMD EPYC), summing to 1.8 min.", "Our DFT code, PBEsol+U relaxation (52 atoms, 32 k-points, spin-polarised, 5 steps): 37 s on 16 vCPUs (AMD EPYC).", "Our DFT code, PBEsol+U single point with band energies, 3 runs (52 atoms, 72 k-points, spin-polarised): from 67 s (bands at 34 k-points) to 2.4 min (bands at 93 k-points) on 16 vCPUs (AMD EPYC), summing to 4.8 min.", "Our DFT code, PBEsol+U DFPT permittivity and Born charges with their ground state (52 atoms, 72 k-points, spin-polarised): 1.9 h on 32 vCPUs (Intel Xeon).", "phonopy, phonon spectrum and thermal properties from given force constants (26 atoms): 7 s on 4 vCPUs (AMD EPYC).", "phonopy, phonon density of states from given force constants (26 atoms): 3 s on 4 vCPUs (AMD EPYC).", "phonopy, phonon dispersion from given force constants (26 atoms): 2 s on 4 vCPUs (AMD EPYC).", "Together these used 288 vCPU-hours."]}}